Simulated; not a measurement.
{"film": "amorphous InGaZnO₄", "defect": "an oxygen vacancy", "series": "Oxygen vacancies in amorphous InGaZnO₄, from site to site", "method": "Plane-wave PAW DFT in our DFT code, at the one k-point (¼, ¼, ¼) and at the film's own fixed lattice. r²SCAN found the structures, with the middle of a smooth cutoff at 330 eV in the searches and then at 540 eV. HSE06, DD-PBE0 and HISS are single points at those structures, at 510 eV. DD-PBE0 has 1/ε∞ = 0.276 of exact exchange, by the film's calculated ε∞, and HISS is a double range-separated hybrid. An even number of electrons was relaxed without spin, and then tested for a lower magnetic state in r²SCAN, but in the hybrids only at saddles with a narrow gap. \"HSE06, relaxed\" is no single point, but has each structure converged again in HSE06. At each charge DFT relaxed starting structures about the site, and for a full shell that stayed there a learned potential proposed more. The lowest form at the site was taken, which needn't be the lowest in the cell. Where hops were searched, it then settled, step by step, into any lower minimum that it reaches with its electrons kept, either over less than 0.2 eV or, if that minimum is no hop away, by a way no higher than its lowest hop. Values are for the settled form unless they say otherwise. A vacancy lies at that O site of the perfect film which is left over when all O are matched to those by the least movement, so it can move while trapped electrons stay on some of the same metals. An ionised one often settles at another site, and its main level then includes that move. Annealing, which wasn't done, would let an ionised one find lower sites and the glass close up further about it, and so raise its levels. A hop moves an O or H by over 1.5 Å to another site, or changes what an H is bonded to. It keeps any trapped electrons at every minimum and saddle on its way, and in r²SCAN has a barrier back of at least 0.15 eV. Its barrier is r²SCAN's highest saddle over the start, with no zero-point energy or correction for images. Where it has several, those within 0.1 eV of that one were tested too, and some lower ones, as where its prefactor is large. Its rate adds the waiting time over any of them that lengthens the wait by a quarter or more in some method. An untested one may still be the slowest. A rate is along that one way, and counts no time in any minimum but the start. A hop's end may fall further. A single hop may be undone, so these aren't the activation energies of diffusion. Climbing-image nudged elastic bands (NEBs) ran towards the likeliest neighbouring minima. A saddle was sought at each hump, and any that converged was relaxed down both sides, until saddles, or NEBs with no hump, joined the two ends, or a few rounds had run. The lowest hops found are given, with each sort of end in turn. Rates are from harmonic transition-state theory with quantum modes and no thermal expansion, times Skodje and Truhlar's tunnelling factor for a parabolic barrier. A prefactor is one saddle's rate divided by exp(−barrier/kT), so it includes the zero-point energy, which the barrier leaves out. Every method's rate has r²SCAN's prefactor, in which any other mode within 15 cm⁻¹ of zero counts as 15. The modes are the whole cell's, at the lower cutoff. Structures and charges are r²SCAN's. In, Ga and Zn count as bonded to O within 2.65, 2.35 and 2.5 Å, and to H within 2.45, 2.2 and 2.25. A bond to O is broken or made if it passes that by 0.15 Å on both sides. Coordinates are in Å from the O, the vacant site, the H or the middle of two H.", "film's_making": "The film is modelled by 8 cubic, periodic and stoichiometric cells of 168 atoms, with no surface and no hydrogen of their own. A learned potential cooled each from a melt, at 10 K/ps from 1,900 to 700 K, at no pressure. r²SCAN relaxed the cells to zero pressure, though a cube keeps a shear stress of about 1 GPa, and aged them: it put a vacancy (neutral, and +2) or a proton at each O, or a hydride beside each metal atom, relaxed, undid that and relaxed again, and kept any form that was over 0.04 eV lower with no O–O or metal–metal bond. A wider search can still find lower ones. A sputtered or ALD film isn't made so, and its structure may differ.", "known_errors": "At 34 sites r²SCAN's search was repeated with twice the effort and another seed. Of their 50 lowest barriers, 37 stayed within 0.05 eV. The rest moved by a median of 24%, and three several-fold, mostly as the defect began in another form. At the full cutoff and with opposite finite differences, 12 hops' r²SCAN prefactors moved by 0.08 of a decade (root mean square; 20%), but the harmonic approximation itself wasn't tested. Converged again in cells eight times as large, in r²SCAN at the lower cutoff, 61 barriers moved by 0.10 eV (root mean square; 12% of their mean), and most where the defect rearranges the film widely. Nine more had saddles whose filled level lay over r²SCAN's conduction edge or within 0.3 eV of it, and at least four of those ionised. Even with their electrons kept at the defect, the nine fell by 25% on average (17% in HSE06 at those structures), and two by over 75%. At the same structures, 31 r²SCAN barriers differed in VASP by 0.05 eV (root mean square; 6%). Against the RPA at the same structures, 36 barriers of defects with H were on average 12% lower in r²SCAN, and 7 to 8% in HSE06 and DD-PBE0, while HISS's scattered by 12%. For 24 of bare vacancies, the root mean square difference was 5% in HSE06 and DD-PBE0, 10% in r²SCAN and 14% in HISS. ", "lab_check": "We found no measured barrier or rate that is known to be this defect's, so these values are unchecked. Models of films' anneals and transistors' drift that were built on like calculations have missed their tests against measurements.", "cell": {"atoms": "In24 Ga24 Zn24 O96", "side_Å": 12.92, "film's_density_g/cm³": 5.84}, "site": "cell 3, site 119 (InGaZn2), an O that was chosen at random, apart from its cell's others", "charges": [{"charge": "+2", "start": {"vacant_O_site_in_the_perfect_film,_which_isn't_the_chosen_one": {"its_metals_(and_how_many_O_each_has)": "Zn at 1.96 Å (5 O), In at 2.09 Å (5 O), In at 2.11 Å (6 O), Zn at 2.49 Å (5 O)", "Bader_charge_e": -1.28, "electron's_potential_energy_over_the_mean_at_O_eV": 0.36}}, "search": "20 relaxations at neighbouring places, 41 NEBs and 44 saddles", "hops": [{"hop": "the vacancy moves", "saddles_on_the_way": 5, "at_the_highest": "a rearrangement on the way", "film's_change": {"furthest_move": "O by 1.74 Å", "move_over_0.5_Å": "2 O and 2 Zn", "bonds_broken": "2 Ga–O and 2 Zn–O", "bonds_made": "3 In–O, 1 Ga–O and 3 Zn–O"}, "saddle": {"its_unstable_mode_moves_most": "O", "moving_O's_metals": "Zn at 1.95 Å (4 O), Zn at 2.00 Å (5 O), In at 2.15 Å (5 O)", "atoms_within_3.5_Å_of_the_moving_O_xyz": "O 0.00 0.00 0.00; Zn -1.91 0.00 0.41; Zn 1.00 0.57 -1.63; In 0.77 -1.05 1.71; Ga 0.94 1.98 1.59; In -0.37 -2.54 -0.91; O 1.75 2.09 -0.11; O -2.14 -1.27 -1.14; O -1.38 -1.11 2.10; O 1.50 -2.46 0.30; O 2.14 0.54 2.00; Zn 3.09 0.70 0.06; O -0.18 0.06 -3.17; O -0.43 1.50 2.89; O 2.87 -0.63 -1.48; Ga -1.95 -0.41 -2.83", "imaginary_wavenumber_cm⁻¹": 121}, "end": {"metals_about_the_emptied_site": "GaZn2"}, "end_over_the_start_eV": {"r²SCAN": 0.06, "HSE06": 0.14, "DD-PBE0": 0.13, "HISS": 0.12, "HSE06, relaxed": 0.14}, "barrier_eV": {"r²SCAN": 0.64, "HSE06": 0.74, "DD-PBE0": 0.75, "HISS": 0.8, "HSE06, relaxed": 0.74}, "barrier's_range_across_methods": {"eV": 0.16, "percent_of_their_mean": 21}, "zero-point_change_eV": -0.01, "other_saddles_that_slow_it": [{"over_r²SCAN's_highest_eV": {"r²SCAN": -0.03, "HSE06": -0.02, "DD-PBE0": -0.02, "HISS": -0.04}, "imaginary_wavenumber_cm⁻¹": 116, "zero-point_change_eV": -0.01, "prefactor_THz": {"100 °C": 4.2, "250 °C": 4.3, "400 °C": 4.4}}], "rates": {"100 °C": {"prefactor_THz": 5.1, "log10_of_the_rate_per_second": {"r²SCAN": 3.9, "HSE06": 2.5, "DD-PBE0": 2.4, "HISS": 1.8, "HSE06, relaxed": 2.5}, "range_in_decades": 2.1}, "250 °C": {"prefactor_THz": 5.1, "log10_of_the_rate_per_second": {"r²SCAN": 6.3, "HSE06": 5.3, "DD-PBE0": 5.2, "HISS": 4.9, "HSE06, relaxed": 5.3}, "range_in_decades": 1.5}, "400 °C": {"prefactor_THz": 5.1, "log10_of_the_rate_per_second": {"r²SCAN": 7.7, "HSE06": 6.9, "DD-PBE0": 6.8, "HISS": 6.5, "HSE06, relaxed": 6.9}, "range_in_decades": 1.1}}, "notes": ["Its rates count the other saddle given too, while the barrier and the prefactor beside them are those of r²SCAN's highest alone. A height over it is from single points at both saddles, as the search left them, with spin tested only at a narrow gap. Relaxed HSE06 takes HSE06's."]}, {"hop": "the vacancy moves", "saddles_on_the_way": 4, "film's_change": {"furthest_move": "O by 2.51 Å", "move_over_0.5_Å": "9 O and 1 Zn", "bonds_broken": "4 In–O, 1 Ga–O and 4 Zn–O", "bonds_made": "4 In–O, 2 Ga–O and 4 Zn–O"}, "saddle": {"its_unstable_mode_moves_most": "O", "moving_O's_metals": "Zn at 1.96 Å (5 O), In at 2.10 Å (5 O), In at 2.14 Å (5 O)", "atoms_within_3.5_Å_of_the_moving_O_xyz": "O 0.00 0.00 0.00; Zn 0.36 1.30 -1.42; In -1.24 -1.58 -0.59; In -0.11 -0.22 2.12; O 2.29 0.23 -1.22; O -0.85 -2.06 1.40; Zn 2.31 1.44 0.42; Zn 2.30 -1.61 -0.61; O 1.16 1.45 2.25; O -1.55 2.44 0.71; Zn -2.84 1.01 0.76; O -3.02 -0.29 -0.78; O 1.16 2.93 0.06; O -1.05 0.91 -2.83; Ga 0.04 2.85 1.56; O -2.25 -0.07 2.38; O -0.79 -2.03 -2.52", "imaginary_wavenumber_cm⁻¹": 49}, "end": {"metals_about_the_emptied_site": "In4"}, "end_over_the_start_eV": {"r²SCAN": -0.58, "HSE06": -0.52, "DD-PBE0": -0.5, "HISS": -0.41, "HSE06, relaxed": -0.52}, "barrier_eV": {"r²SCAN": 0.64, "HSE06": 0.68, "DD-PBE0": 0.7, "HISS": 0.77, "HSE06, relaxed": 0.67}, "barrier's_range_across_methods": {"eV": 0.13, "percent_of_their_mean": 19}, "zero-point_change_eV": 0.0, "other_saddles_that_slow_it": [{"over_r²SCAN's_highest_eV": {"r²SCAN": -0.06, "HSE06": -0.08, "DD-PBE0": -0.07, "HISS": -0.08}, "imaginary_wavenumber_cm⁻¹": 88, "zero-point_change_eV": -0.01, "prefactor_THz": {"100 °C": 3.4, "250 °C": 3.4, "400 °C": 3.4}}], "rates": {"100 °C": {"prefactor_THz": 2.7, "log10_of_the_rate_per_second": {"r²SCAN": 3.7, "HSE06": 3.2, "DD-PBE0": 3.0, "HISS": 2.0, "HSE06, relaxed": 3.3}, "range_in_decades": 1.7}, "250 °C": {"prefactor_THz": 2.7, "log10_of_the_rate_per_second": {"r²SCAN": 6.2, "HSE06": 5.8, "DD-PBE0": 5.7, "HISS": 5.0, "HSE06, relaxed": 5.9}, "range_in_decades": 1.2}, "400 °C": {"prefactor_THz": 2.8, "log10_of_the_rate_per_second": {"r²SCAN": 7.5, "HSE06": 7.3, "DD-PBE0": 7.1, "HISS": 6.6, "HSE06, relaxed": 7.3}, "range_in_decades": 0.9}}, "notes": ["Its rates count the other saddle given too, while the barrier and the prefactor beside them are those of r²SCAN's highest alone. A height over it is from single points at both saddles, as the search left them, with spin tested only at a narrow gap. Relaxed HSE06 takes HSE06's."]}, {"hop": "the vacancy moves", "saddles_on_the_way": 3, "at_the_highest": "a rearrangement on the way", "film's_change": {"furthest_move": "O by 2.84 Å", "move_over_0.5_Å": "11 O, 1 Zn and 1 Ga", "bonds_broken": "5 In–O, 1 Ga–O and 6 Zn–O", "bonds_made": "4 In–O, 2 Ga–O and 6 Zn–O"}, "saddle": {"its_unstable_mode_moves_most": "O", "moving_O's_metals": "Zn at 2.01 Å (5 O), Ga at 2.07 Å (5 O), In at 2.12 Å (5 O)", "atoms_within_3.5_Å_of_the_moving_O_xyz": "O 0.00 0.00 0.00; Zn -0.46 -1.61 1.13; Ga -0.17 0.73 -1.93; In 0.23 1.99 0.67; Ga 2.07 -1.04 -0.80; Zn -2.48 -0.85 -0.38; O 1.64 0.32 -2.06; O 2.00 -1.47 1.07; O -1.39 -0.72 -2.29; O -0.27 2.46 -1.33; O -1.38 -2.64 -0.44; O -2.36 -1.14 1.61; O 1.32 1.93 2.45; O -3.31 1.00 -0.13", "imaginary_wavenumber_cm⁻¹": 72}, "end": {"metals_about_the_emptied_site": "GaZn2"}, "end_over_the_start_eV": {"r²SCAN": 0.19, "HSE06": 0.2, "DD-PBE0": 0.2, "HISS": 0.23, "HSE06, relaxed": 0.16}, "barrier_eV": {"r²SCAN": 0.68, "HSE06": 0.63, "DD-PBE0": 0.64, "HISS": 0.68, "HSE06, relaxed": 0.62}, "barrier's_range_across_methods": {"eV": 0.06, "percent_of_their_mean": 9}, "zero-point_change_eV": 0.01, "other_saddles_that_slow_it": [{"over_r²SCAN's_highest_eV": {"r²SCAN": 0.0, "HSE06": 0.03, "DD-PBE0": 0.04, "HISS": 0.04}, "imaginary_wavenumber_cm⁻¹": 103, "zero-point_change_eV": -0.01, "prefactor_THz": {"100 °C": 10.0, "250 °C": 10.0, "400 °C": 11.0}}], "rates": {"100 °C": {"prefactor_THz": 0.95, "log10_of_the_rate_per_second": {"r²SCAN": 2.8, "HSE06": 3.3, "DD-PBE0": 3.2, "HISS": 2.6, "HSE06, relaxed": 3.4}, "range_in_decades": 0.8}, "250 °C": {"prefactor_THz": 1.0, "log10_of_the_rate_per_second": {"r²SCAN": 5.4, "HSE06": 5.8, "DD-PBE0": 5.7, "HISS": 5.3, "HSE06, relaxed": 5.9}, "range_in_decades": 0.6}, "400 °C": {"prefactor_THz": 1.0, "log10_of_the_rate_per_second": {"r²SCAN": 6.9, "HSE06": 7.2, "DD-PBE0": 7.1, "HISS": 6.8, "HSE06, relaxed": 7.3}, "range_in_decades": 0.5}}, "notes": ["Its rates count the other saddle given too, while the barrier and the prefactor beside them are those of r²SCAN's highest alone. A height over it is from single points at both saddles, as the search left them, with spin tested only at a narrow gap. Relaxed HSE06 takes HSE06's."]}]}, {"charge": "0", "start": {"vacant_O_site_in_the_perfect_film": {"its_metals_(and_how_many_O_each_has)": "Ga at 1.86 Å (4 O), Zn at 2.03 Å (5 O), Zn at 2.16 Å (5 O), In at 2.26 Å (6 O)", "Bader_charge_e": -1.32, "electron's_potential_energy_over_the_mean_at_O_eV": -0.11}, "trapped_electrons": {"of_the_highest_filled_level": "Ga with 3 O has 22% (and gains 0.76 e), Zn with 3 O has 17% (and gains 0.39 e)", "closest_of_those_metals": "Ga–Zn at 2.51 Å, against 3.42 in the perfect film"}}, "search": "14 relaxations at neighbouring places, 21 NEBs and 22 saddles", "ionising": "It can give electrons to the conduction band. In r²SCAN the lowest such way found has its top 0.37 eV over the start. That is only an upper bound, and has no rate, since the band lies well over its true edge at this k-point.", "hops": [{"hop": "the vacancy moves", "saddles_on_the_way": 2, "film's_change": {"furthest_move": "O by 2.68 Å", "move_over_0.5_Å": "6 O, 4 Zn and 1 Ga", "bonds_broken": "1 Ga–O and 5 Zn–O", "bonds_made": "1 In–O, 3 Ga–O and 5 Zn–O"}, "saddle": {"its_unstable_mode_moves_most": "O", "moving_O's_metals": "Ga at 1.82 Å (3 O), Zn at 1.95 Å (5 O), Zn at 1.98 Å (5 O)", "atoms_within_3.5_Å_of_the_moving_O_xyz": "O 0.00 0.00 0.00; Ga -0.26 0.80 1.62; Zn 1.56 -1.12 -0.35; Zn -0.68 -0.32 -1.83; O 2.20 0.36 -1.62; O -1.61 1.50 -1.69; O 0.39 -2.12 -1.84; O -1.82 1.86 1.39; In 1.88 2.26 -0.66; O 1.57 -2.30 1.24; Ga -1.57 2.67 -0.29; O -1.04 -0.47 2.93; Zn 2.06 1.26 2.48", "imaginary_wavenumber_cm⁻¹": 79}, "end": {"trapped_electrons": {"of_the_highest_filled_level": "Ga with 3 O has 20% (and gains 0.71 e), Zn with 3 O has 13% (and gains 0.25 e)", "closest_of_those_metals": "Ga–Zn at 2.51 Å, against 4.26 in the perfect film"}, "metals_about_the_emptied_site": "GaZn2"}, "end_over_the_start_eV": {"r²SCAN": -0.04, "HSE06": 0.06, "DD-PBE0": 0.07, "HISS": 0.1, "HSE06, relaxed": 0.05}, "barrier_eV": {"r²SCAN": 0.3, "HSE06": 0.29, "DD-PBE0": 0.29, "HISS": 0.33, "HSE06, relaxed": 0.29}, "barrier's_range_across_methods": {"eV": 0.04, "percent_of_their_mean": 13}, "zero-point_change_eV": 0.0, "other_saddles_that_slow_it": [{"over_r²SCAN's_highest_eV": {"r²SCAN": -0.04, "HSE06": -0.08, "DD-PBE0": -0.08, "HISS": -0.08}, "imaginary_wavenumber_cm⁻¹": 53, "zero-point_change_eV": 0.0, "prefactor_THz": {"100 °C": 1.1, "250 °C": 1.1, "400 °C": 1.1}}], "rates": {"100 °C": {"prefactor_THz": 1.9, "log10_of_the_rate_per_second": {"r²SCAN": 8.1, "HSE06": 8.3, "DD-PBE0": 8.3, "HISS": 7.8, "HSE06, relaxed": 8.3}, "range_in_decades": 0.5}, "250 °C": {"prefactor_THz": 1.9, "log10_of_the_rate_per_second": {"r²SCAN": 9.2, "HSE06": 9.3, "DD-PBE0": 9.3, "HISS": 9.0, "HSE06, relaxed": 9.4}, "range_in_decades": 0.4}, "400 °C": {"prefactor_THz": 1.9, "log10_of_the_rate_per_second": {"r²SCAN": 9.8, "HSE06": 9.9, "DD-PBE0": 9.9, "HISS": 9.6, "HSE06, relaxed": 9.9}, "range_in_decades": 0.3}}, "notes": ["At the end, in r²SCAN, the highest filled level lies over the conduction edge or within 0.3 eV of it, so in a larger cell the band may take its electrons.", "Its rates count the other saddle given too, while the barrier and the prefactor beside them are those of r²SCAN's highest alone. A height over it is from single points at both saddles, as the search left them, with spin tested only at a narrow gap. Relaxed HSE06 takes HSE06's."]}]}], "note_on_the_runs": "A run of rough relaxations has up to four, with the time of all and the steps of the longest.", "run_times": ["rough r²SCAN relaxations of a search, in our DFT code, 11 runs (167 atoms): 59 to 544 s each on 8 vCPUs (AMD EPYC).", "rough r²SCAN bands, with their saddles and descents, in our DFT code, 62 runs (167 atoms): 95 to 1,434 s each on 8 vCPUs (AMD EPYC).", "r²SCAN saddle search and single point, in our DFT code, 4 runs (167 atoms): 254 to 302 s each on 8 vCPUs (AMD EPYC).", "single points in HSE06, DD-PBE0, HISS, with the search for lower states, in our DFT code, 7 runs (167 atoms): 38 to 109 s each on one H200.", "HSE06 saddle search and single point, in our DFT code, 4 runs (167 atoms): 25 to 33 s each on one H200.", "r²SCAN relaxation and single point, in our DFT code, 5 runs (167 atoms): 204 to 260 s each on 8 vCPUs (AMD EPYC).", "HSE06 relaxation and single point, in our DFT code, 4 runs (167 atoms): 20 to 28 s each on one H200.", "the whole cell's rough r²SCAN force constants, by finite differences, in our DFT code, 6 runs (167 atoms): 167 to 201 s each on one H200.", "single points in HSE06, DD-PBE0, HISS, with the search for lower states, in our DFT code (167 atoms): 41 s on one H100.", "the whole cell's rough r²SCAN force constants, by finite differences, in our DFT code, 4 runs (167 atoms): 177 to 211 s each on one H100.", "single points in r²SCAN, HSE06, DD-PBE0, HISS, with the search for lower states, in our DFT code, 10 runs (167 atoms): 41 to 122 s each on one H100."]}